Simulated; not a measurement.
{"series": "Guests in CsCl-type RuSi, between the sites", "what_changes": "the guest", "about": "These values are gathered from the members' own records, and the series may have further members that aren't given here. A pair of members is compared in the methods that have both. The methods disagree on it if two put it in opposite orders, each by more than any stated margin, and it's otherwise too close to tell if one is within that margin. Signs are counted likewise. A percentage is null where the mean size is within the margin. Agreement between methods doesn't show that they're right.", "quantities": [{"quantity": "the solution energy from the guest's element, in eV", "methods_and_checks": ["Calculated in the DFT code at 0 K, at r²SCAN's structures, which began from a learned potential's search. The other methods are single points. These solution energies haven't been checked against measurements."], "members": [{"member": "Li", "note": "In its lowest form the guest has taken a host atom's site, and pushed that atom out.", "r²SCAN": 5.13, "PBEsol": 5.24, "RPBE": 4.79, "optB86b-vdW": 4.8}, {"member": "Be", "r²SCAN": 4.02, "PBEsol": 3.86, "RPBE": 3.58, "optB86b-vdW": 3.61}, {"member": "Na", "note": "In its lowest form the guest has taken a host atom's site, and pushed that atom out.", "r²SCAN": 7.45, "PBEsol": 7.83, "RPBE": 7.19, "optB86b-vdW": 7.1}, {"member": "Al", "note": "In its lowest form the guest has taken a host atom's site, and pushed that atom out.", "r²SCAN": 5.76, "PBEsol": 5.85, "RPBE": 5.26, "optB86b-vdW": 5.37}, {"member": "Ti", "note": "In its lowest form the guest has taken a host atom's site, and pushed that atom out.", "r²SCAN": 5.51, "PBEsol": 5.67, "RPBE": 5.11, "optB86b-vdW": 5.13}, {"member": "V", "note": "In its lowest form the guest has taken a host atom's site, and pushed that atom out.", "r²SCAN": 6.52, "PBEsol": 6.89, "RPBE": 6.16, "optB86b-vdW": 6.34}, {"member": "Cr", "note": "In its lowest form the guest has taken a host atom's site, and pushed that atom out.", "r²SCAN": 6.99, "PBEsol": 6.8, "RPBE": 6.25, "optB86b-vdW": 6.35}, {"member": "Mn", "note": "In its lowest form the guest has taken a host atom's site, and pushed that atom out.", "r²SCAN": 6.36, "PBEsol": 6.09, "RPBE": 5.65, "optB86b-vdW": 5.71}, {"member": "Fe", "r²SCAN": 6.36, "PBEsol": 5.68, "RPBE": 5.45, "optB86b-vdW": 5.39}, {"member": "Co", "r²SCAN": 5.82, "PBEsol": 5.49, "RPBE": 5.21, "optB86b-vdW": 5.2}, {"member": "Ni", "r²SCAN": 5.71, "PBEsol": 5.57, "RPBE": 5.26, "optB86b-vdW": 5.23}, {"member": "Cu", "r²SCAN": 6.43, "PBEsol": 6.28, "RPBE": 5.97, "optB86b-vdW": 5.91}, {"member": "Zn", "note": "In its lowest form the guest has taken a host atom's site, and pushed that atom out.", "r²SCAN": 6.58, "PBEsol": 6.67, "RPBE": 6.08, "optB86b-vdW": 6.15}, {"member": "Ga", "note": "In its lowest form the guest has taken a host atom's site, and pushed that atom out.", "r²SCAN": 6.71, "PBEsol": 6.65, "RPBE": 6.15, "optB86b-vdW": 6.22}, {"member": "Ge", "note": "In its lowest form the guest has taken a host atom's site, and pushed that atom out.", "r²SCAN": 7.69, "PBEsol": 7.33, "RPBE": 6.9, "optB86b-vdW": 6.96}, {"member": "Nb", "note": "In its lowest form the guest has taken a host atom's site, and pushed that atom out.", "r²SCAN": 7.08, "PBEsol": 7.1, "RPBE": 6.39, "optB86b-vdW": 6.48}, {"member": "Mo", "note": "In its lowest form the guest has taken a host atom's site, and pushed that atom out.", "r²SCAN": 7.9, "PBEsol": 7.79, "RPBE": 7.14, "optB86b-vdW": 7.29}, {"member": "Rh", "r²SCAN": 7.0, "PBEsol": 6.93, "RPBE": 6.34, "optB86b-vdW": 6.51}, {"member": "Pd", "note": "In its lowest form the guest has taken a host atom's site, and pushed that atom out.", "r²SCAN": 7.53, "PBEsol": 7.46, "RPBE": 6.82, "optB86b-vdW": 6.87}, {"member": "Ag", "note": "In its lowest form the guest has taken a host atom's site, and pushed that atom out.", "r²SCAN": 8.27, "PBEsol": 8.19, "RPBE": 7.62, "optB86b-vdW": 7.62}, {"member": "Cd", "note": "In its lowest form the guest has taken a host atom's site, and pushed that atom out.", "r²SCAN": 8.13, "PBEsol": 8.09, "RPBE": 7.6, "optB86b-vdW": 7.54}, {"member": "In", "note": "In its lowest form the guest has taken a host atom's site, and pushed that atom out.", "r²SCAN": 8.09, "PBEsol": 8.09, "RPBE": 7.62, "optB86b-vdW": 7.59}, {"member": "Sn", "note": "In its lowest form the guest has taken a host atom's site, and pushed that atom out.", "r²SCAN": 8.49, "PBEsol": 8.33, "RPBE": 7.82, "optB86b-vdW": 7.88}, {"member": "Sb", "note": "In its lowest form the guest has taken a host atom's site, and pushed that atom out.", "r²SCAN": 9.36, "PBEsol": 8.91, "RPBE": 8.4, "optB86b-vdW": 8.49}, {"member": "Ta", "note": "In its lowest form the guest has taken a host atom's site, and pushed that atom out.", "r²SCAN": 7.04, "PBEsol": 7.07, "RPBE": 6.37, "optB86b-vdW": 6.46}, {"member": "W", "note": "In its lowest form the guest has taken a host atom's site, and pushed that atom out.", "r²SCAN": 8.4, "PBEsol": 8.3, "RPBE": 7.59, "optB86b-vdW": 7.71}, {"member": "Re", "note": "In its lowest form the guest has taken a host atom's site, and pushed that atom out.", "r²SCAN": 7.79, "PBEsol": 7.79, "RPBE": 7.17, "optB86b-vdW": 7.34}, {"member": "Os", "note": "In its lowest form the guest has taken a host atom's site, and pushed that atom out.", "r²SCAN": 7.89, "PBEsol": 7.91, "RPBE": 7.25, "optB86b-vdW": 7.44}, {"member": "Ir", "note": "In its lowest form the guest has taken a host atom's site, and pushed that atom out.", "r²SCAN": 7.63, "PBEsol": 7.59, "RPBE": 6.88, "optB86b-vdW": 7.1}, {"member": "Pt", "note": "In its lowest form the guest has taken a host atom's site, and pushed that atom out.", "r²SCAN": 7.82, "PBEsol": 7.75, "RPBE": 7.07, "optB86b-vdW": 7.16}, {"member": "Au", "note": "In its lowest form the guest has taken a host atom's site, and pushed that atom out.", "r²SCAN": 8.67, "PBEsol": 8.47, "RPBE": 7.85, "optB86b-vdW": 7.9}], "agreement": {"margin": 0.05, "all methods": {"on_each_member's_sign": {"agree": 31, "disagree": 0}, "on_each_pair's_order": {"agree": 427, "disagree": 14, "too_close_to_tell": 24}}, "PBEsol against r²SCAN": {"on_each_member's_sign": {"agree": 31, "disagree": 0}, "on_each_pair's_order": {"agree": 434, "disagree": 14, "too_close_to_tell": 17}, "mean_difference": -0.0794, "mean_absolute_difference_as_percent_of_the_mean_size": 2.3, "mean_absolute_difference_in_changes_between_members_as_percent_of_their_mean_size": 17.1}, "RPBE against r²SCAN": {"on_each_member's_sign": {"agree": 31, "disagree": 0}, "on_each_pair's_order": {"agree": 437, "disagree": 5, "too_close_to_tell": 23}, "mean_difference": -0.619, "mean_absolute_difference_as_percent_of_the_mean_size": 8.7, "mean_absolute_difference_in_changes_between_members_as_percent_of_their_mean_size": 14.8}, "optB86b-vdW against r²SCAN": {"on_each_member's_sign": {"agree": 31, "disagree": 0}, "on_each_pair's_order": {"agree": 442, "disagree": 6, "too_close_to_tell": 17}, "mean_difference": -0.557, "mean_absolute_difference_as_percent_of_the_mean_size": 7.8, "mean_absolute_difference_in_changes_between_members_as_percent_of_their_mean_size": 13.7}}}, {"quantity": "the migration barrier as an interstitial, along the easiest direction, in eV", "methods_and_checks": ["Calculated in the DFT code at 0 K, at r²SCAN's structures, which began from a learned potential's search. The other methods are single points. Interstitials' barriers in compounds haven't been checked against measurements."], "members": [{"member": "Li", "note": "In its lowest form the guest has taken a host atom's site, and pushed that atom out.", "r²SCAN": 0.44, "PBEsol": 0.2, "RPBE": 0.39, "optB86b-vdW": 0.36}, {"member": "Be", "r²SCAN": 0.87, "PBEsol": 0.97, "RPBE": 0.88, "optB86b-vdW": 0.94}, {"member": "Na", "note": "In its lowest form the guest has taken a host atom's site, and pushed that atom out.", "r²SCAN": 3.23, "PBEsol": 2.84, "RPBE": 2.96, "optB86b-vdW": 2.94}, {"member": "Al", "note": "In its lowest form the guest has taken a host atom's site, and pushed that atom out.", "r²SCAN": 2.09, "PBEsol": 1.9, "RPBE": 1.86, "optB86b-vdW": 1.84}, {"member": "Ti", "note": "In its lowest form the guest has taken a host atom's site, and pushed that atom out.", "r²SCAN": 2.39, "PBEsol": 2.13, "RPBE": 2.07, "optB86b-vdW": 2.05}, {"member": "V", "note": "In its lowest form the guest has taken a host atom's site, and pushed that atom out. Its own record lists a doubt.", "r²SCAN": 0.72, "PBEsol": 0.19, "RPBE": 0.37, "optB86b-vdW": 0.24}, {"member": "Cr", "note": "In its lowest form the guest has taken a host atom's site, and pushed that atom out. Its own record lists a doubt.", "r²SCAN": 0.21, "PBEsol": 0.01, "RPBE": 0.12, "optB86b-vdW": 0.06}, {"member": "Mn", "note": "In its lowest form the guest has taken a host atom's site, and pushed that atom out.", "r²SCAN": 0.44, "PBEsol": 0.16, "RPBE": 0.22, "optB86b-vdW": 0.17}, {"member": "Fe", "r²SCAN": 0.21, "PBEsol": 0.23, "RPBE": 0.22, "optB86b-vdW": 0.23}, {"member": "Co", "r²SCAN": 0.33, "PBEsol": 0.3, "RPBE": 0.25, "optB86b-vdW": 0.26}, {"member": "Ni", "r²SCAN": 0.35, "PBEsol": 0.37, "RPBE": 0.34, "optB86b-vdW": 0.39}, {"member": "Cu", "r²SCAN": 0.49, "PBEsol": 0.63, "RPBE": 0.55, "optB86b-vdW": 0.66}, {"member": "Zn", "note": "In its lowest form the guest has taken a host atom's site, and pushed that atom out.", "r²SCAN": 0.94, "PBEsol": 0.67, "RPBE": 0.9, "optB86b-vdW": 0.78}, {"member": "Ga", "note": "In its lowest form the guest has taken a host atom's site, and pushed that atom out. Its own record lists a doubt.", "r²SCAN": 1.38, "PBEsol": 1.15, "RPBE": 1.27, "optB86b-vdW": 1.18}, {"member": "Ge", "note": "In its lowest form the guest has taken a host atom's site, and pushed that atom out.", "r²SCAN": 0.84, "PBEsol": 0.78, "RPBE": 0.83, "optB86b-vdW": 0.76}, {"member": "Nb", "note": "In its lowest form the guest has taken a host atom's site, and pushed that atom out. Its own record lists a doubt.", "r²SCAN": 2.44, "PBEsol": 2.3, "RPBE": 2.19, "optB86b-vdW": 2.27}, {"member": "Mo", "note": "In its lowest form the guest has taken a host atom's site, and pushed that atom out. Its own record lists a doubt.", "r²SCAN": 1.34, "PBEsol": 1.27, "RPBE": 1.13, "optB86b-vdW": 1.15}, {"member": "Rh", "r²SCAN": 0.57, "PBEsol": 0.58, "RPBE": 0.51, "optB86b-vdW": 0.51}, {"member": "Pd", "note": "In its lowest form the guest has taken a host atom's site, and pushed that atom out.", "r²SCAN": 0.54, "PBEsol": 0.44, "RPBE": 0.52, "optB86b-vdW": 0.57}, {"member": "Ag", "note": "In its lowest form the guest has taken a host atom's site, and pushed that atom out. Its own record lists a doubt.", "r²SCAN": 1.68, "PBEsol": 1.43, "RPBE": 1.54, "optB86b-vdW": 1.49}, {"member": "Cd", "note": "In its lowest form the guest has taken a host atom's site, and pushed that atom out. Its own record lists a doubt.", "r²SCAN": 3.03, "PBEsol": 2.69, "RPBE": 2.74, "optB86b-vdW": 2.68}, {"member": "In", "note": "In its lowest form the guest has taken a host atom's site, and pushed that atom out.", "r²SCAN": 3.46, "PBEsol": 3.13, "RPBE": 3.09, "optB86b-vdW": 3.05}, {"member": "Sn", "note": "In its lowest form the guest has taken a host atom's site, and pushed that atom out.", "r²SCAN": 3.18, "PBEsol": 2.94, "RPBE": 2.81, "optB86b-vdW": 2.78}, {"member": "Sb", "note": "In its lowest form the guest has taken a host atom's site, and pushed that atom out.", "r²SCAN": 2.54, "PBEsol": 2.46, "RPBE": 2.33, "optB86b-vdW": 2.31}, {"member": "Ta", "note": "In its lowest form the guest has taken a host atom's site, and pushed that atom out. Its own record lists a doubt.", "r²SCAN": 2.73, "PBEsol": 2.58, "RPBE": 2.47, "optB86b-vdW": 2.52}, {"member": "W", "note": "In its lowest form the guest has taken a host atom's site, and pushed that atom out.", "r²SCAN": 1.55, "PBEsol": 1.44, "RPBE": 1.33, "optB86b-vdW": 1.39}, {"member": "Re", "note": "In its lowest form the guest has taken a host atom's site, and pushed that atom out.", "r²SCAN": 1.41, "PBEsol": 1.31, "RPBE": 1.14, "optB86b-vdW": 1.19}, {"member": "Os", "note": "In its lowest form the guest has taken a host atom's site, and pushed that atom out.", "r²SCAN": 1.0, "PBEsol": 0.92, "RPBE": 0.78, "optB86b-vdW": 0.81}, {"member": "Ir", "note": "In its lowest form the guest has taken a host atom's site, and pushed that atom out.", "r²SCAN": 0.69, "PBEsol": 0.63, "RPBE": 0.57, "optB86b-vdW": 0.56}, {"member": "Pt", "note": "In its lowest form the guest has taken a host atom's site, and pushed that atom out.", "r²SCAN": 0.56, "PBEsol": 0.54, "RPBE": 0.5, "optB86b-vdW": 0.59}, {"member": "Au", "note": "In its lowest form the guest has taken a host atom's site, and pushed that atom out. Its own record lists a doubt.", "r²SCAN": 1.15, "PBEsol": 1.11, "RPBE": 1.11, "optB86b-vdW": 1.1}], "agreement": {"margin": 0.05, "all methods": {"on_each_member's_sign": {"agree": 30, "disagree": 0, "too_close_to_tell": 1}, "on_each_pair's_order": {"agree": 415, "disagree": 23, "too_close_to_tell": 27}}, "PBEsol against r²SCAN": {"on_each_member's_sign": {"agree": 30, "disagree": 0, "too_close_to_tell": 1}, "on_each_pair's_order": {"agree": 423, "disagree": 14, "too_close_to_tell": 28}, "mean_difference": -0.145, "mean_absolute_difference_as_percent_of_the_mean_size": 11.9, "mean_absolute_difference_in_changes_between_members_as_percent_of_their_mean_size": 14.8}, "RPBE against r²SCAN": {"on_each_member's_sign": {"agree": 31, "disagree": 0}, "on_each_pair's_order": {"agree": 428, "disagree": 7, "too_close_to_tell": 30}, "mean_difference": -0.155, "mean_absolute_difference_as_percent_of_the_mean_size": 11.6, "mean_absolute_difference_in_changes_between_members_as_percent_of_their_mean_size": 12.8}, "optB86b-vdW against r²SCAN": {"on_each_member's_sign": {"agree": 31, "disagree": 0}, "on_each_pair's_order": {"agree": 423, "disagree": 14, "too_close_to_tell": 28}, "mean_difference": -0.16, "mean_absolute_difference_as_percent_of_the_mean_size": 13.3, "mean_absolute_difference_in_changes_between_members_as_percent_of_their_mean_size": 15.2}}}]}